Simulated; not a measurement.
{"series": "Single impacts of O at 25 eV on bare W(110), along the normal", "what_changes": "the aim", "about": "These values are gathered from the members' own records, and the series may have further members that aren't given here. A pair of members is compared in the methods that have both. The methods disagree on it if two put it in opposite orders, each by more than any stated margin, and it's otherwise too close to tell if one is within that margin. Signs are counted likewise. A percentage is null where the mean size is within the margin. Agreement between methods doesn't show that they're right.", "quantities": [{"quantity": "the share of its energy that the projectile takes away, in %", "methods_and_checks": ["Each value is from one trajectory of a neutral atom into a slab at rest, by Born–Oppenheimer dynamics in VASP in the functional that is named. It hasn't been checked against measurements. The periodic cells are small, which can change what leaves and the damage. Such cells were tested against much larger ones with Ar, on a learned potential. Where either cell lost an atom off its top, both lost as many in about 70%. The counts of broken bonds differed by 28% of their mean. Bonds are judged by distance."], "members": [{"member": "a point 0.1 Å from the highest W atom", "note": "In r²SCAN: The O is reflected, and keeps 19.24 eV (77.0% of its energy). Nothing else leaves within 141 fs. No bond is left broken or new. Its own record lists a doubt.", "r²SCAN": 77.0}, {"member": "point 1 of an evenly scattered sequence", "note": "In r²SCAN: The O is reflected, and keeps 17.68 eV (70.7% of its energy). Nothing else leaves within 147 fs. No bond is left broken or new. Its own record lists a doubt.", "r²SCAN": 70.7, "PBEsol": 69.6, "RPBE": 70.9}]}, {"quantity": "the projectile's greatest depth beneath the host's highest atom, in Å", "methods_and_checks": ["Each value is from one trajectory of a neutral atom into a slab at rest, by Born–Oppenheimer dynamics in VASP in the functional that is named. It hasn't been checked against measurements."], "members": [{"member": "a point 0.1 Å from the highest W atom", "note": "Its own record lists a doubt.", "r²SCAN": -1.13}, {"member": "point 1 of an evenly scattered sequence", "note": "Its own record lists a doubt.", "r²SCAN": -0.51, "PBEsol": -0.49, "RPBE": -0.52}]}, {"quantity": "the greatest kinetic energy of any of the slab's atoms, in eV", "methods_and_checks": ["Each value is from one trajectory of a neutral atom into a slab at rest, by Born–Oppenheimer dynamics in VASP in the functional that is named. It hasn't been checked against measurements."], "members": [{"member": "a point 0.1 Å from the highest W atom", "note": "Its own record lists a doubt.", "r²SCAN": 6.55}, {"member": "point 1 of an evenly scattered sequence", "note": "Its own record lists a doubt.", "r²SCAN": 3.4, "PBEsol": 3.46, "RPBE": 3.47}]}, {"quantity": "the potential energy at the step with the greatest force on the projectile, in eV", "methods_and_checks": ["Single points in VASP on structures from one r²SCAN trajectory for each member, counted from the slab at rest and the projectile far away. All the methods share those structures, and what an impact leaves is partly chance, so their agreement doesn't make a jump between members a trend. No such energy has been checked against a measurement."], "members": [{"member": "a point 0.1 Å from the highest W atom", "note": "Its own record lists a doubt.", "r²SCAN": 23.57, "r²SCAN+rVV10": 23.48, "PBEsol": 22.89, "RPBE": 24.51}, {"member": "point 1 of an evenly scattered sequence", "note": "Its own record lists a doubt.", "r²SCAN": 10.39, "r²SCAN+rVV10": 10.28, "PBEsol": 9.67, "RPBE": 11.3}], "agreement": {"margin": 0.2, "all methods": {"on_each_member's_sign": {"agree": 2, "disagree": 0}, "on_each_pair's_order": {"agree": 1, "disagree": 0}}, "r²SCAN+rVV10 against r²SCAN": {"on_each_member's_sign": {"agree": 2, "disagree": 0}, "on_each_pair's_order": {"agree": 1, "disagree": 0}, "mean_difference": -0.1, "mean_absolute_difference_as_percent_of_the_mean_size": 0.6, "mean_absolute_difference_in_changes_between_members_as_percent_of_their_mean_size": 0.2}, "PBEsol against r²SCAN": {"on_each_member's_sign": {"agree": 2, "disagree": 0}, "on_each_pair's_order": {"agree": 1, "disagree": 0}, "mean_difference": -0.7, "mean_absolute_difference_as_percent_of_the_mean_size": 4.1, "mean_absolute_difference_in_changes_between_members_as_percent_of_their_mean_size": 0.3}, "RPBE against r²SCAN": {"on_each_member's_sign": {"agree": 2, "disagree": 0}, "on_each_pair's_order": {"agree": 1, "disagree": 0}, "mean_difference": 0.925, "mean_absolute_difference_as_percent_of_the_mean_size": 5.4, "mean_absolute_difference_in_changes_between_members_as_percent_of_their_mean_size": 0.2}}}]}